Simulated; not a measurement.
{"reaction": "CH3CH2SH + SiH(OSiH3)3 → H2 + Si(OSiH3)3(SCH2CH3)", "site": "SiH(OSiH3)3 stands for a hydride. The surface is silica.", "what": "Exchange. It breaks H–S and Si–H, and makes H–H and Si–S.", "about": "In area-selective deposition, unwanted growth often starts at a few sites or flaws of the surface that should stay bare. This is one first reaction at such a site, of a precursor, a fragment of one, an inhibitor, a co-reactant or a by-product. The second reactant is a small molecule that stands for one site of a surface, and its other groups only cap the bonds that would go on into the solid. It's free in the gas, so it lacks the solid's stiffness, crowding and neighbouring sites, and a cap that bends round and binds can set a value or a trend. Each molecule is taken as a monomer, though some dimerise, as many of Al's do. The entropies and rates are those of two free molecules, so they don't give a chance of sticking to a surface. The reaction was listed by rule, so the same pair may react faster in another way, and its molecules may never have been made. A complex may be held by a cap, and needn't be the lowest. Formulas show which atoms were joined at the start, and no multiple bonds.", "method": {"program": "PySCF 2.15.1, in Gaussian basis sets with density fitting. Elements beyond Kr have scalar-relativistic core potentials, and lighter ones no relativity.", "search": "The learned potential OrbMol-v2 searched each molecule's shapes, conformers and spins. It sought the path from random guesses with the bonds half made, and by drawing the free molecules together, and followed each saddle down on both sides. Isomers of one complex are taken to interconvert freely.", "structures": "The lowest few forms of each molecule and the lowest path's saddles were relaxed in ωB97X-D3(BJ), in def2-TZVP with def2-SVP on C and H. So were that path's intermediates, and the reactants' complex and the deepest one where the potential binds them by over 34 kJ/mol, in one whole spin. That functional also gave the harmonic vibrations (by finite differences), the dipoles, the Mayer bond orders and the Hirshfeld charges, whose free atoms are spherical, spin-restricted Hartree–Fock ones.", "energies": "Single points on those structures in def2-TZVPD, with no counterpoise correction. ωB97M-V is the main method, and each molecule has the spin that is lowest in it. Open shells are unrestricted, and so is a singlet saddle, pair's complex or molecule with a partly filled d shell, where ωB97X-D3(BJ) finds that lower. Those states were tested for stability only in that functional, from which the others start. The d⁰ molecules of Cr, Ru and Os were tested too, unless a doubt says otherwise, but are taken as open shells only where all four functionals prefer that by 8 kJ/mol or more, since exact exchange favours it. Other singlet molecules are restricted and untested. r²SCAN has no exact exchange, and usually puts barriers too low. Spin–orbit coupling is left out, but for the levels of free O, OH and halogen atoms, which are from separate first-order PBE0 runs in our DFT code.", "thermal_terms": "Ideal gases at 1 bar, of rigid rotors with unscaled harmonic vibrations, each in one conformer. The entropy of modes under about 100 cm⁻¹ is damped by Grimme's formula. All the methods share these terms.", "rates": "Transition-state theory from the free reactants over each saddle, with Eckart's tunnelling. That is in series with their meeting, as hard spheres 5 Å across, and with the products' parting, by detailed balance with such a meeting (or for a single product, with its falling apart at kT/h). They're forward rates, in the limit of high pressure, with any complex in a steady state. An error of 10 kJ/mol changes one eightfold at 300 °C. The shared entropies' error can be tenfold too, and isn't in the spread."}, "known_errors": ["Against measurements on small molecules, ωB97M-V missed three of our five marks. Its reaction enthalpies are off by 7 kJ/mol on average (8%) in 27 cases with no transition metal, which passed, and by 20 (24%) in 14 with one, which missed. Its 16 rates of abstraction are off threefold on average, which passed. Its 12 other rates are off twentyfold, and their changes between like cases by 106%, which missed. The worst are its only two of transition metals: Ti(NMe2)4 with NH3 is ten million times too slow, for no known reason, and Fe(CO)4 with H2, which changes spin, 20,000 times too fast. Its 20 activation energies are off by 7 kJ/mol (42%), which missed. In that order CCSD(T), which lacks that Ti case, is off by 6%, 16%, elevenfold, eightfold and 21%. Four more cases have no calculated rate. Nearly all the rates are of silanes and germanes, and none is of Mo, W, Ru, Rh or Ir, nor of an exchange between centres, a silylation, an addition to an oxo or a transfer of O.", "In 47 random cases with a rate, most of them small, a separate search from other random starts gave one over ten times higher in 1 (2%), by 300,000 times, and over ten times lower in 2.", "DFT refines only the potential's lowest saddle for a stage, unless that fails. ", "No site's model was checked against a measurement on a surface. So a small difference between two sites may be chance."], "molecules": {"CH3CH2SH": {"spin": "singlet", "reacting_bonds": ["H–S 1.34 Å, order 0.97"], "dipole_D": 1.69, "symmetry_number": 1}, "SiH(OSiH3)3": {"spin": "singlet", "reacting_bonds": ["Si–H 1.47 Å, order 0.97"], "charges_e": ["Si +0.56"], "dipole_D": 0.9, "symmetry_number": 3}, "H2": {"spin": "singlet", "reacting_bonds": ["H–H 0.76 Å, order 1.00"], "dipole_D": 0.0, "symmetry_number": 2}, "Si(OSiH3)3(SCH2CH3)": {"spin": "singlet", "reacting_bonds": ["Si–S 2.11 Å, order 1.16"], "charges_e": ["Si +0.52"], "dipole_D": 1.53, "symmetry_number": 1}}, "reaction_enthalpy_at_298_K_kJ_mol": {"ωB97M-V": -53.6, "PW6B95-D3(BJ)": -54.9, "PBE0-D3(BJ)": -56.7, "r²SCAN-D4": -61.1, "range": "7.5 kJ/mol, 13% of their mean size", "signs": "agree"}, "of_which_zero_point_kJ_mol": -13.5, "reaction_entropy_at_298_K_J_mol_K": -60.2, "ωB97M-V_reaction_free_energy_at_1_bar_kJ_mol": {"100 °C": -30.4, "200 °C": -23.7, "300 °C": -17.2, "400 °C": -10.8}, "paths": [{"whole_spin": "singlet", "tries": 224, "path": "The lowest found. A lower one may exist.", "stages": [{"saddle_between": "the reactants' complex and the products' complex, by descents on the potential, whose saddle is like this one", "imaginary_mode_cm-1": "1298i", "enthalpy_over_the_free_reactants_at_298_K_kJ_mol": {"ωB97M-V": 186.7, "PW6B95-D3(BJ)": 175.0, "PBE0-D3(BJ)": 163.2, "r²SCAN-D4": 160.8, "range": "25.9 kJ/mol, 15% of their mean size", "signs": "agree"}, "of_which_zero_point_kJ_mol": -1.6, "entropy_at_298_K_J_mol_K": -202.2, "parting": ["H–S 1.52 Å, order 0.55", "Si–H 1.65 Å, order 0.56"], "forming": ["H–H 1.14 Å, order 0.28", "Si–S 2.39 Å, order 0.69"], "other_bonds_between_the_two": ["H–Si 1.92 Å, order 0.14"], "charge_on_the_first_reactants_atoms_e": 0.19, "structure_Å": "C 0.00 0.00 0.00; H 0.12 0.15 -1.08; H -0.52 0.88 0.41; H 1.00 -0.05 0.46; C -0.77 -1.28 0.29; H -0.24 -2.16 -0.10; H -0.90 -1.43 1.38; S -2.42 -1.30 -0.47; H -3.02 -1.88 0.81; Si -6.27 0.84 1.11; H -7.56 0.16 1.39; H -6.26 1.32 -0.29; H -6.11 2.00 2.03; O -5.07 -0.27 1.36; Si -3.44 -0.07 1.30; H -3.29 -1.61 1.88; O -2.56 0.43 2.59; Si -2.13 1.96 3.02; H -3.31 2.85 3.11; H -1.15 2.54 2.05; H -1.48 1.87 4.35; O -3.38 1.38 0.45; Si -3.38 1.87 -1.11; H -2.00 1.93 -1.64; H -3.98 3.23 -1.15; H -4.17 0.96 -1.97"}]}], "rates": {"°C": [100, 200, 300, 400], "log10_rate_constant_cm3_per_molecule_and_s": {"ωB97M-V": [-42.5, -37.0, -33.4, -30.7], "PW6B95-D3(BJ)": [-40.9, -35.7, -32.3, -29.8], "PBE0-D3(BJ)": [-39.2, -34.4, -31.2, -28.9], "r²SCAN-D4": [-38.9, -34.2, -31.0, -28.7], "range": [3.6, 2.8, 2.4, 2.0]}, "ωB97M-V_log10_chance_per_collision": [-33.0, -27.6, -24.0, -21.4], "ωB97M-V_limited_at_300_°C_by": "a saddle", "ωB97M-V_tunnelling_factor_at_the_highest_saddle": [3.9, 2.1, 1.6, 1.4]}, "run_times": ["search over shapes, conformers and spins, with the learned potential OrbMol-v2, 4 runs (2 to 24 atoms): 12 to 166 s each on 4 vCPUs (AMD EPYC, Intel Xeon).", "ωB97X-D3(BJ) relaxations and vibrations, and single points in four functionals, in PySCF, 2 runs (2 to 9 atoms): 8 to 141 s each on 4 vCPUs (AMD EPYC).", "ωB97X-D3(BJ) relaxations and vibrations, and single points in four functionals, in PySCF (17 atoms): 1,118 s on 8 vCPUs (AMD EPYC).", "ωB97X-D3(BJ) relaxations and vibrations, and single points in four functionals, in PySCF (24 atoms): 1,953 s on 16 vCPUs (Intel Xeon).", "search for a reaction's path, with the learned potential OrbMol-v2, 2 runs (26 atoms): 967 to 1,059 s each on 16 vCPUs (AMD EPYC).", "ωB97X-D3(BJ) saddle search and vibrations, and single points in four functionals, in PySCF (26 atoms): 2,639 s on 16 vCPUs (AMD EPYC)."]}